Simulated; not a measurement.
{"material": "F-43m InP(110) on I-42m Cu₂CdGeTe₄(001)", "family": "junctions of semiconductors and insulators", "design": {"substrate": "Cu2CdGeTe4", "film": "InP", "fit": 1}, "method": "One abrupt interface between two stoichiometric slabs in vacuum, at 0 K, with the film strained to the substrate. Indices are on the axes of each space group's standard setting. Each crystal was relaxed beforehand in r²SCAN+rVV10 in VASP. The learned potential PET-MAD ranked its faces and endings, and with D3 chose the arrangement, and but for magnetic metals and some other magnets set the film's thinning and inner displacements and each slab's far face, which DFT holds as they are. r²SCAN+rVV10 in our DFT code (PAW, 480 eV, dipole correction) relaxed up to 6 Å on each side of the interface, and the same atoms of each slab alone, for up to three pairs of endings. The values are those of the pair with the highest work of separation less the cost of its two cuts, which is the potential's less what the bare slabs gain in DFT. Band edges are those of the unstrained bulk crystals in HSE06, plus any spin–orbit shift from r²SCAN in VASP, lined up by the atoms' potentials in each slab's middle, and followed to the interface along any field there.", "check_against_measurements": {"summary": "The valence offsets were compared with published measurements on 103 pairs, whatever face was measured, and the conduction offsets on 40, many of them derived from measured gaps. They were 0.91 and 0.93 eV off (root mean square). Half of the valence offsets were within 0.38 eV, but 19 missed by over 1 eV, and the worst by 3.9 eV. Sorted afterwards, those with a face that is said to be made neutral by a partly filled plane, or with a warning of a field, did no better than predicting no change, and those with a gap of over 6 eV were about 1.2 eV off. The work and the dipole are unchecked. About a fifth of the library was added after this comparison: most of its magnets, ordered alloys and semimetals, every crystal of over 24 atoms, and those with Pr, Nd or a noble gas.", "properties": {"valence offset": {"bar": "missed, with a mean error in a change of 0.92 eV, against a bar of 0.35 and 1.76 for predicting no change", "least_change_taken_as_resolved": "0.95 eV"}, "conduction offset": {"bar": "missed, with a mean error in a change of 0.70 eV, against a bar of 0.35 and 1.42 for predicting no change", "least_change_taken_as_resolved": "0.95 eV"}}}, "warnings": ["Spin–orbit coupling may close or invert Cu₂CdGeTe₄'s gap, which these edges don't allow for, so they may be out by a few tenths of an eV.", "Nothing tests how far the two crystals would react in time, or whether this interface could be grown. Other faces, endings or oxygen contents can give very different values."], "caution": "Some of these results are doubtful; see the notes after them.", "substrate": {"formula": "Cu2CdGeTe4", "space_group": "I-42m", "lattice_lengths_A": [6.153, 6.153, 11.938], "face": "(001)", "cells_in_the_ending": 1, "outer_planes_before_relaxing": "Cu, Te₂ at 1.3 Å, CdGe at 3.0 Å (the cut goes through a plane of Cu₂, and leaves it partly filled, with Cu)", "on_the_relaxed_bare_face": "each element's outermost atom lies at a depth of 0.0 Å for Cu, 0.1 Å for Te, 1.6 Å for Cd and 1.8 Å for Ge", "hse06_gap_eV": 0.53, "r2scan_rvv10_gap_without_spin_orbit_coupling_eV": 0.16, "spin_orbit_coupling_included": true, "bare_ionisation_energy_eV": 4.84, "bare_electron_affinity_eV": 4.31}, "film": {"formula": "InP", "space_group": "F-43m", "lattice_lengths_A": [5.886, 5.886, 5.886], "face": "(110)", "cells_in_the_ending": 1, "outer_planes_before_relaxing": "InP, InP at 2.1 Å", "on_the_relaxed_bare_face": "each element's outermost atom lies at a depth of 0.0 Å for P and 0.7 Å for In", "note": "The lattice lengths are the unstrained crystal's, and the bare levels the strained film's.", "hse06_gap_eV": 1.38, "r2scan_rvv10_gap_without_spin_orbit_coupling_eV": 1.06, "spin_orbit_coupling_included": true, "bare_ionisation_energy_eV": 5.67, "bare_electron_affinity_eV": 4.29}, "fit": "3 cells of InP(110) on 2 of Cu₂CdGeTe₄(001), with [001] along [100], in 75.7 Å² and 130 atoms; the film is strained by +4.5% and −1.5% in the plane and −1.5% along its normal", "values": {"valence_offset_eV": -0.89, "conduction_offset_eV": -0.03, "work_of_separation_J_per_m2": 0.55, "shortest_distance_across_A": 2.21, "interface_dipole_eV": -0.05, "alignment": "between types I and II, as the two conduction edges are nearly level"}, "standard_errors": {}, "definitions": {"valence_offset_eV": "The film's valence edge less the substrate's.", "conduction_offset_eV": "The film's conduction edge less the substrate's.", "work_of_separation_J_per_m2": "The energy to part the interface into two relaxed slabs, with the film still strained.", "shortest_distance_across_A": "The shortest distance between an atom of the substrate and one of the film.", "interface_dipole_eV": "How far joining raises the film's levels against the substrate's, from where a common vacuum level puts them."}, "search": ["the learned potential PET-MAD, with D3's dispersion, relaxed 32 placings, and has a work of separation of 0.54 J/m² for this one", "Cu₂CdGeTe₄ ends, before relaxing and in one cell of its face, in Cu, Te₂ at 1.3 Å, CdGe at 3.0 Å (the cut goes through a plane of Cu₂, and leaves it partly filled, with Cu)", "InP ends, before relaxing and in one cell of its face, in InP, InP at 2.1 Å"], "other_endings": [], "bonding": "shortest distance across 2.21 Å (P–Cu, the film's atom first); contacts within 1.17 times their covalent radii and 0.7 Å of both atoms' shortest: P–Cu 2.6 per nm² at 2.21–2.25 Å, In–Te 1.3 per nm² at 3.24 Å", "structure": {"cell_A": [[6.153, 0.0, 0.0], [0.0, 12.305, 0.0], [0.0, 0.0, 60.48]], "symbols": "Cu Te Te Cd Ge Te Te Cu Cu Te Te Cd Ge Te Te Cu Cu Te Te Cd Ge Te Te Cu Cu Te Te Cd Ge Te Te Cu Cu Te Te Cd Ge Te Te Cu Cu Te Te Cd Ge Te Te Cu Cu Te Te Cd Ge Te Te Cu Cu Te Te Cd Ge Te Te Cu In P In P In P In P In P In P In P In P In P In P In P In P In P In P In P In P In P In P In P In P In P In P In P In P In P In P In P In P In P In P In P In P In P", "substrate_atoms": 64, "positions_from_the_learned_potential_A": [[3.08, 0.03, 7.89], [1.26, 4.59, 7.93], [4.93, 1.58, 7.93], [3.07, 3.07, 9.51], [6.15, 12.3, 9.62], [4.67, 4.69, 11.23], [1.47, 1.46, 11.23], [0.0, 3.08, 12.57], [3.08, 0.0, 12.57], [4.53, 1.63, 13.91], [1.63, 4.53, 13.91], [0.0, 0.0, 15.55], [3.08, 3.08, 15.55], [1.63, 1.63, 17.19], [4.53, 4.53, 17.19], [3.08, 0.0, 18.53], [0.0, 3.08, 18.53], [1.45, 4.7, 19.88], [4.7, 1.45, 19.88], [3.08, 3.08, 21.52], [0.0, 0.0, 21.52], [4.7, 4.7, 23.16], [1.45, 1.45, 23.16], [0.0, 3.08, 24.5], [3.08, 0.0, 24.5], [4.57, 1.6, 25.84], [1.59, 4.54, 25.89], [6.07, 12.17, 27.55], [3.1, 3.05, 27.46], [1.73, 1.45, 29.03], [4.29, 4.53, 29.27], [6.02, 2.89, 29.95], [3.08, 6.18, 7.89], [1.26, 10.75, 7.93], [4.93, 7.74, 7.93], [3.07, 9.22, 9.51], [6.15, 6.15, 9.62], [4.67, 10.85, 11.23], [1.47, 7.61, 11.23], [0.0, 9.23, 12.57], [3.08, 6.15, 12.57], [4.53, 7.78, 13.91], [1.63, 10.68, 13.91], [0.0, 6.15, 15.55], [3.08, 9.23, 15.55], [1.63, 7.78, 17.19], [4.53, 10.68, 17.19], [3.08, 6.15, 18.53], [0.0, 9.23, 18.53], [1.45, 10.85, 19.88], [4.7, 7.6, 19.88], [3.08, 9.23, 21.52], [0.0, 6.15, 21.52], [4.7, 10.85, 23.16], [1.45, 7.6, 23.16], [0.0, 9.23, 24.5], [3.08, 6.15, 24.5], [4.58, 7.74, 25.85], [1.59, 10.7, 25.8], [6.07, 6.08, 27.65], [3.09, 9.26, 27.37], [1.76, 7.77, 29.05], [4.26, 10.73, 29.15], [0.21, 9.61, 29.83], [1.67, 0.3, 51.92], [0.41, 2.34, 52.59], [5.15, 2.34, 50.43], [3.63, 0.29, 50.34], [2.07, 0.29, 48.27], [0.52, 2.34, 48.33], [5.17, 2.34, 46.26], [3.63, 0.29, 46.26], [2.09, 0.29, 44.21], [0.55, 2.34, 44.21], [5.17, 2.34, 42.16], [3.63, 0.29, 42.16], [2.09, 0.29, 40.11], [0.55, 2.34, 40.11], [5.17, 2.34, 38.06], [3.63, 0.29, 38.06], [2.08, 0.27, 36.02], [0.56, 2.34, 36.05], [5.1, 2.36, 34.07], [3.65, 0.29, 33.96], [1.94, 0.37, 32.1], [0.43, 2.38, 32.04], [1.67, 4.4, 51.92], [0.41, 6.45, 52.59], [5.15, 6.45, 50.43], [3.63, 4.4, 50.34], [2.07, 4.4, 48.27], [0.52, 6.45, 48.33], [5.17, 6.44, 46.26], [3.63, 4.39, 46.26], [2.09, 4.39, 44.21], [0.55, 6.44, 44.21], [5.17, 6.44, 42.16], [3.63, 4.39, 42.16], [2.09, 4.39, 40.11], [0.55, 6.44, 40.11], [5.17, 6.44, 38.06], [3.63, 4.39, 38.06], [2.06, 4.41, 36.07], [0.55, 6.47, 36.02], [5.19, 6.44, 33.95], [3.62, 4.42, 34.03], [1.81, 4.46, 32.29], [0.37, 6.41, 31.77], [1.67, 8.5, 51.92], [0.41, 10.55, 52.59], [5.15, 10.55, 50.43], [3.63, 8.5, 50.34], [2.07, 8.5, 48.27], [0.52, 10.55, 48.33], [5.17, 10.54, 46.26], [3.63, 8.49, 46.26], [2.09, 8.49, 44.21], [0.55, 10.54, 44.21], [5.17, 10.54, 42.16], [3.63, 8.49, 42.16], [2.09, 8.49, 40.11], [0.55, 10.54, 40.11], [5.17, 10.54, 38.06], [3.63, 8.49, 38.06], [2.11, 8.51, 36.01], [0.53, 10.54, 35.98], [5.19, 10.56, 33.87], [3.68, 8.49, 33.93], [1.84, 8.41, 32.18], [0.6, 10.57, 31.84]], "relaxed_positions_A": [[3.08, 0.03, 7.89], [1.26, 4.59, 7.93], [4.93, 1.58, 7.93], [3.07, 3.07, 9.51], [6.15, 12.3, 9.62], [4.67, 4.69, 11.23], [1.47, 1.46, 11.23], [0.0, 3.08, 12.57], [3.08, 0.0, 12.57], [4.53, 1.63, 13.91], [1.63, 4.53, 13.91], [0.0, 0.0, 15.55], [3.08, 3.08, 15.55], [1.63, 1.63, 17.19], [4.53, 4.53, 17.19], [3.08, 0.0, 18.53], [0.0, 3.08, 18.53], [1.45, 4.7, 19.88], [4.7, 1.45, 19.88], [3.08, 3.08, 21.52], [0.0, 0.0, 21.52], [4.7, 4.7, 23.16], [1.45, 1.45, 23.16], [0.0, 3.08, 24.5], [3.08, 0.0, 24.5], [4.57, 1.61, 25.83], [1.58, 4.54, 25.88], [6.06, 12.17, 27.52], [3.1, 3.05, 27.44], [1.7, 1.48, 29.01], [4.28, 4.53, 29.28], [6.01, 2.9, 29.97], [3.08, 6.18, 7.89], [1.26, 10.75, 7.93], [4.93, 7.74, 7.93], [3.07, 9.22, 9.51], [6.15, 6.15, 9.62], [4.67, 10.85, 11.23], [1.47, 7.61, 11.23], [0.0, 9.23, 12.57], [3.08, 6.15, 12.57], [4.53, 7.78, 13.91], [1.63, 10.68, 13.91], [0.0, 6.15, 15.55], [3.08, 9.23, 15.55], [1.63, 7.78, 17.19], [4.53, 10.68, 17.19], [3.08, 6.15, 18.53], [0.0, 9.23, 18.53], [1.45, 10.85, 19.88], [4.7, 7.6, 19.88], [3.08, 9.23, 21.52], [0.0, 6.15, 21.52], [4.7, 10.85, 23.16], [1.45, 7.6, 23.16], [0.0, 9.23, 24.5], [3.08, 6.15, 24.5], [4.57, 7.75, 25.85], [1.59, 10.69, 25.78], [6.05, 6.08, 27.65], [3.06, 9.25, 27.38], [1.72, 7.78, 29.06], [4.25, 10.74, 29.13], [0.18, 9.63, 29.85], [1.69, 0.3, 51.95], [0.43, 2.35, 52.62], [5.17, 2.35, 50.46], [3.65, 0.3, 50.37], [2.09, 0.3, 48.3], [0.55, 2.35, 48.36], [5.19, 2.35, 46.29], [3.65, 0.3, 46.29], [2.11, 0.3, 44.24], [0.57, 2.35, 44.24], [5.19, 2.35, 42.19], [3.65, 0.3, 42.19], [2.11, 0.3, 40.14], [0.57, 2.35, 40.14], [5.19, 2.35, 38.09], [3.65, 0.3, 38.09], [2.1, 0.27, 36.04], [0.58, 2.34, 36.08], [5.13, 2.37, 34.1], [3.66, 0.29, 33.98], [1.94, 0.38, 32.11], [0.42, 2.39, 32.04], [1.69, 4.4, 51.95], [0.43, 6.45, 52.62], [5.17, 6.45, 50.46], [3.65, 4.4, 50.37], [2.09, 4.4, 48.3], [0.55, 6.45, 48.36], [5.19, 6.45, 46.29], [3.65, 4.4, 46.29], [2.11, 4.4, 44.24], [0.57, 6.45, 44.24], [5.19, 6.45, 42.19], [3.65, 4.4, 42.19], [2.11, 4.4, 40.14], [0.57, 6.45, 40.14], [5.19, 6.45, 38.09], [3.65, 4.4, 38.09], [2.08, 4.41, 36.09], [0.57, 6.47, 36.05], [5.22, 6.43, 33.97], [3.64, 4.43, 34.05], [1.82, 4.46, 32.31], [0.37, 6.42, 31.79], [1.69, 8.5, 51.95], [0.43, 10.55, 52.62], [5.17, 10.55, 50.46], [3.65, 8.5, 50.37], [2.09, 8.5, 48.3], [0.55, 10.55, 48.36], [5.19, 10.55, 46.29], [3.65, 8.5, 46.29], [2.11, 8.5, 44.24], [0.57, 10.55, 44.24], [5.19, 10.55, 42.19], [3.65, 8.5, 42.19], [2.11, 8.5, 40.14], [0.57, 10.55, 40.14], [5.19, 10.55, 38.09], [3.65, 8.5, 38.09], [2.13, 8.52, 36.03], [0.55, 10.54, 36.01], [5.22, 10.57, 33.87], [3.71, 8.49, 33.97], [1.86, 8.4, 32.24], [0.63, 10.56, 31.85]], "largest_force_eV_per_A": 0.026}, "notes_on_the_results": {"known_limit": "Our DFT code often warns that a k-mesh, which is shifted off Γ, lacks the crystal's symmetry. For 107 bulk crystals with that warning, the HSE06 gaps were within 0.1 eV of VASP's. Its effect on the slabs is untested. ", "warnings": ["Cu₂CdGeTe₄'s bare levels, and so the dipole, are those of its partly filled plane, and may be far from a real surface's. So may the line-up, where the crystals hardly bond.", "Alone, the slab of Cu₂CdGeTe₄ has rearranged, moving an atom of Cu by 1.3 Å. Its bare levels are that slab's, and the work is measured against it."]}, "run_times": ["structure search with the learned potential PET-MAD and D3 (130 atoms): 281 s on 16 vCPUs (AMD EPYC).", "r²SCAN+rVV10 potentials and edges of a bulk crystal in our DFT code, 2 runs (2 to 8 atoms): 7 to 13 s each on 16 vCPUs (AMD EPYC, Intel Xeon).", "HSE06 band edges of a bulk crystal in our DFT code, 2 runs (2 to 8 atoms): 19 to 37 s each on 16 vCPUs (AMD EPYC, Intel Xeon).", "r²SCAN+rVV10 relaxation of a slab in our DFT code, 3 runs (64 to 130 atoms): 77 to 491 s each on 16 vCPUs (AMD EPYC, Intel Xeon).", "r²SCAN+rVV10 single point of a slab in our DFT code, 3 runs (64 to 130 atoms): 76 to 247 s each on 16 vCPUs (Intel Xeon)."]}